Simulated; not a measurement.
{"reaction": "WCl5 + Si(NH2)3 → WCl4 + SiCl(NH2)3", "site": "Si(NH2)3 stands for a K centre, which is a threefold Si with an unpaired electron. The surface is silicon nitride.", "what": "Abstraction. It breaks W–Cl, and makes Si–Cl.", "about": "In area-selective deposition, unwanted growth often starts at a few sites or flaws of the surface that should stay bare. This is one first reaction at such a site, of a precursor, a fragment of one, an inhibitor, a co-reactant or a by-product. The second reactant is a small molecule that stands for one site of a surface, and its other groups only cap the bonds that would go on into the solid. It's free in the gas, so it lacks the solid's stiffness, crowding and neighbouring sites, and a cap that bends round and binds can set a value or a trend. Each molecule is taken as a monomer, though some dimerise, as many of Al's do. The entropies and rates are those of two free molecules, so they don't give a chance of sticking to a surface. The reaction was listed by rule, so the same pair may react faster in another way, and its molecules may never have been made. A complex may be held by a cap, and needn't be the lowest. Formulas show which atoms were joined at the start, and no multiple bonds.", "method": {"program": "PySCF 2.15.1, in Gaussian basis sets with density fitting. Elements beyond Kr have scalar-relativistic core potentials, and lighter ones no relativity.", "search": "The learned potential OrbMol-v2 searched each molecule's shapes, conformers and spins. It sought the path from random guesses with the bonds half made, and by drawing the free molecules together, and followed each saddle down on both sides. Isomers of one complex are taken to interconvert freely.", "structures": "The lowest few forms of each molecule and the lowest path's saddles were relaxed in ωB97X-D3(BJ), in def2-TZVP with def2-SVP on C and H. So were that path's intermediates, and the reactants' complex and the deepest one where the potential binds them by over 34 kJ/mol, in one whole spin. That functional also gave the harmonic vibrations (by finite differences), the dipoles, the Mayer bond orders and the Hirshfeld charges, whose free atoms are spherical, spin-restricted Hartree–Fock ones.", "energies": "Single points on those structures in def2-TZVPD, with no counterpoise correction. ωB97M-V is the main method, and each molecule has the spin that is lowest in it. Open shells are unrestricted, and so is a singlet saddle, pair's complex or molecule with a partly filled d shell, where ωB97X-D3(BJ) finds that lower. Those states were tested for stability only in that functional, from which the others start. The d⁰ molecules of Cr, Ru and Os were tested too, unless a doubt says otherwise, but are taken as open shells only where all four functionals prefer that by 8 kJ/mol or more, since exact exchange favours it. Other singlet molecules are restricted and untested. r²SCAN has no exact exchange, and usually puts barriers too low. Spin–orbit coupling is left out, but for the levels of free O, OH and halogen atoms, which are from separate first-order PBE0 runs in our DFT code.", "CCSD(T)": "On restricted Hartree–Fock orbitals with a frozen core, in def2-TZVPP, plus MP2's change on going to def2-QZVPP. It isn't extrapolated to a complete basis. Transition metals' outer s and p shells, and the d shells of Ga to Br and In to I, are correlated in these valence bases with no counterpoise correction, which overbinds their saddles and complexes (by up to 26 kJ/mol, or 39%, in a few tests in MP2).", "thermal_terms": "Ideal gases at 1 bar, of rigid rotors with unscaled harmonic vibrations, each in one conformer. The entropy of modes under about 100 cm⁻¹ is damped by Grimme's formula. All the methods share these terms.", "rates": "Transition-state theory from the free reactants over each saddle, with Eckart's tunnelling. That is in series with their meeting, as hard spheres 5 Å across, and with the products' parting, by detailed balance with such a meeting (or for a single product, with its falling apart at kT/h). They're forward rates, in the limit of high pressure, with any complex in a steady state. An error of 10 kJ/mol changes one eightfold at 300 °C. The shared entropies' error can be tenfold too, and isn't in the spread."}, "known_errors": ["Against measurements on small molecules, ωB97M-V missed three of our five marks. Its reaction enthalpies are off by 7 kJ/mol on average (8%) in 27 cases with no transition metal, which passed, and by 20 (24%) in 14 with one, which missed. Its 16 rates of abstraction are off threefold on average, which passed. Its 12 other rates are off twentyfold, and their changes between like cases by 106%, which missed. The worst are its only two of transition metals: Ti(NMe2)4 with NH3 is ten million times too slow, for no known reason, and Fe(CO)4 with H2, which changes spin, 20,000 times too fast. Its 20 activation energies are off by 7 kJ/mol (42%), which missed. In that order CCSD(T), which lacks that Ti case, is off by 6%, 16%, elevenfold, eightfold and 21%. Four more cases have no calculated rate. Nearly all the rates are of silanes and germanes, and none is of Mo, W, Ru, Rh or Ir, nor of an exchange between centres, a silylation, an addition to an oxo or a transfer of O.", "In 47 random cases with a rate, most of them small, a separate search from other random starts gave one over ten times higher in 1 (2%), by 300,000 times, and over ten times lower in 2.", "DFT refines only the potential's lowest saddle for a stage, unless that fails. ", "No site's model was checked against a measurement on a surface. So a small difference between two sites may be chance."], "molecules": {"WCl5": {"spin": "doublet", "reacting_bonds": ["W–Cl 2.30 Å, order 1.10"], "charges_e": ["W +0.51"], "dipole_D": 0.77, "symmetry_number": 6}, "Si(NH2)3": {"spin": "doublet", "dipole_D": 0.23, "symmetry_number": 3}, "WCl4": {"spin": "triplet", "other_spins_over_it_kJ_mol": {"singlet, as one determinant that mixes spins (⟨S²⟩ is 1.00 in ωB97M-V), so the pure spin's gap can be twice this": {"ωB97M-V": 31.2, "PW6B95-D3(BJ)": 30.3, "PBE0-D3(BJ)": 33.1, "r²SCAN-D4": 39.4}}, "charges_e": ["W +0.48"], "dipole_D": 0.0, "symmetry_number": 12}, "SiCl(NH2)3": {"spin": "singlet", "reacting_bonds": ["Si–Cl 2.07 Å, order 1.10"], "charges_e": ["Si +0.44"], "dipole_D": 2.49, "symmetry_number": 1}}, "reaction_enthalpy_at_298_K_kJ_mol": {"ωB97M-V": -263.3, "PW6B95-D3(BJ)": -234.2, "PBE0-D3(BJ)": -232.3, "r²SCAN-D4": -216.5, "CCSD(T)": -242.7, "range": "46.8 kJ/mol, 20% of their mean size", "signs": "agree"}, "of_which_zero_point_kJ_mol": 4.4, "reaction_entropy_at_298_K_J_mol_K": -4.5, "ωB97M-V_reaction_free_energy_at_1_bar_kJ_mol": {"100 °C": -261.5, "200 °C": -260.7, "300 °C": -259.8, "400 °C": -258.8}, "paths": [{"whole_spin": "triplet", "tries": 88, "path": "The lowest found. A lower one may exist.", "stages": [{"no_barrier": "On the potential the free reactants can fall together into the products' complex with no barrier. ωB97X-D3(BJ) single points at 17 places on that approach, from +1 to -324 kJ/mol over those molecules in their lowest spins, show none over 4 kJ/mol, though one between two of them wouldn't show, and that functional and basis tend to bind more than ωB97M-V does."}], "lowest_complexes_found": [{"what": "the products' complex", "enthalpy_over_the_free_reactants_at_298_K_kJ_mol": {"ωB97M-V": -373.5, "PW6B95-D3(BJ)": -337.6, "PBE0-D3(BJ)": -340.1, "r²SCAN-D4": -314.4, "range": "59.1 kJ/mol, 17% of their mean size", "signs": "agree"}, "entropy_at_298_K_J_mol_K": -180.2, "parting": ["W–Cl 5.20 Å, order 0.00"], "forming": ["Si–Cl 2.06 Å, order 1.18"], "other_bonds_between_the_two": ["W–N 2.27 Å, order 0.45"], "charge_on_the_first_reactants_atoms_e": -0.35, "spin_on_them": 1.94}]}], "rates": {"no_saddle": "The methods enter only by the reaction's free energy, so their agreement says nothing of the rate's error.", "°C": [100, 200, 300, 400], "log10_rate_constant_cm3_per_molecule_and_s": {"hard spheres": [-9.6, -9.5, -9.5, -9.4]}, "ωB97M-V_log10_chance_per_collision": [0.0, 0.0, 0.0, 0.0], "ωB97M-V_limited_at_300_°C_by": "the reactants' meeting, so this is only a ceiling, and the need to line up can make the real rate far lower"}, "doubts": ["An open 5d shell has strong spin–orbit coupling, which is left out, and can move these energies by tens of kJ/mol.", "Some of these results are doubtful; see the notes after them."], "notes_on_the_results": {"doubts": ["The pair has a bound form at -373 kJ/mol in ωB97M-V, far under both the free reactants and the products. Unless only a cap holds that, the molecule may stay on the site instead, or react in another way."]}, "run_times": ["search over shapes, conformers and spins, with the learned potential OrbMol-v2, 4 runs (5 to 11 atoms): 15 to 35 s each on 4 vCPUs (AMD EPYC, Intel Xeon).", "ωB97X-D3(BJ) relaxations and vibrations, and single points in four functionals, in PySCF, 2 runs (5 to 6 atoms): 1,690 to 1,793 s each on 16 vCPUs (AMD EPYC).", "ωB97X-D3(BJ) relaxations and vibrations, and single points in four functionals, in PySCF, 2 runs (10 to 11 atoms): 205 to 255 s each on 8 vCPUs (AMD EPYC, Intel Xeon).", "search for a reaction's path, with the learned potential OrbMol-v2 (16 atoms): 221 s on 16 vCPUs (Intel Xeon).", "ωB97X-D3(BJ) single points along a path, in PySCF (16 atoms): 3,057 s on 16 vCPUs (Intel Xeon).", "ωB97X-D3(BJ) relaxation of a complex, its vibrations, and single points in four functionals, in PySCF (16 atoms): 3,599 s on 16 vCPUs (AMD EPYC).", "CCSD(T) in a triple-zeta basis, and MP2 in that and a quadruple-zeta one, in PySCF, 2 runs (5 to 6 atoms): 1,696 to 5,439 s each on 16 vCPUs (AMD EPYC).", "CCSD(T) in a triple-zeta basis, and MP2 in that and a quadruple-zeta one, in PySCF, 2 runs (10 to 11 atoms): 298 to 573 s each on 8 vCPUs (AMD EPYC)."]}